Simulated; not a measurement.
{"material": "Pm-3m TbMg(110) on Pnma BaCu₂Se₂(001)", "family": "metals on semiconductors and insulators", "design": {"substrate": "BaCu2Se2", "film": "TbMg", "fit": 1}, "method": "One abrupt interface between two stoichiometric slabs in vacuum, at 0 K, with the film strained to the substrate. Indices are on the axes of each space group's standard setting. Each crystal was relaxed beforehand in r²SCAN+rVV10 in VASP. The learned potential PET-MAD ranked its faces and endings, and with D3 chose the arrangement, and but for magnetic metals and some other magnets set the film's thinning and inner displacements and each slab's far face, which DFT holds as they are. r²SCAN+rVV10 in our DFT code (PAW, 480 eV, dipole correction) relaxed up to 6 Å on each side of the interface, and the same atoms of each slab alone, for up to three pairs of endings. The values are those of the pair with the highest work of separation less the cost of its two cuts, which is the potential's less what the bare slabs gain in DFT. That pair's bare substrate is then looked up in a table, made once beforehand, of the slabs that this library's calculations relaxed for the same cut of that face. The lowest in the same cell and on the same k-mesh is taken, unless one on another mesh, or in a smaller cell that tiles this one, is clearly lower. Any with more paired anions is passed over. The table's slab is run as it stands, in this cell and on this k-mesh, and here it's 0.16 J/m² lower than the search's own. So the work of separation, the substrate's bare levels and the dipole are that slab's. The bare film is the search's own, and may not be its lowest. The field that carries the joined cell's band edges to the interface is still fitted with the search's own slab. Band edges are those of the unstrained bulk crystals in HSE06, plus any spin–orbit shift, lined up by the atoms' potentials in each slab's middle, and followed to the interface along any field there. The spin–orbit shifts of BaCu₂Se₂ are from r²SCAN in VASP.", "check_against_measurements": {"summary": "The barriers were compared with published measurements on 249 pairs, whatever face was measured and with a pair's two barriers related by its measured gap, and were 0.45 eV off for electrons and 0.53 for holes (root mean square), with the largest misses on wide gaps. Their differences between two substrates under one metal beat predicting none, though for electrons only narrowly without the gaps of over 5 eV, but those between two metals on one substrate didn't: they were 0.44 eV off against 0.38, though 70% of those measured at 0.2 eV or more had the right sign. The works were compared with those of 62 pairs, mostly from liquid drops on ceramics or glass and then raised by 28% (the median by which the solid metals' calculated surface energies exceed their liquids' measured surface tensions), and were 0.76 J/m² too high on average, most of all on nitrides, SiC and diamond, and their differences were worse than predicting none (1.04 against 0.54 J/m²). The dipole is unchecked. Where two metals' barriers were calculated to differ by 0.65 eV or more, the measured difference was typically a third of that, so a ranking of metals is the calculation's, and may not hold in real contacts. The 25 electron barriers that were calculated at 0.6 eV or less, with 1.5 eV or more for holes, were 0.5 eV too low on average. About a fifth of the library was added after this comparison: most of its magnets, ordered alloys and semimetals, every crystal of over 24 atoms, and those with Pr, Nd or a noble gas. Eleven electron barriers with those metals, seven of them Cr's, were then 0.77 eV off, or 0.43 without Cr on BN, which was 2.2 eV too low. Three more were stopped unfinished.", "properties": {"electron barrier": {"bar": "missed, with an error in a change of substrate of 0.63 eV, against a bar of 0.40 and 1.31 for predicting no change", "least_change_taken_as_resolved": "0.65 eV"}, "hole barrier": {"bar": "missed, with an error in a change of substrate of 0.80 eV, against a bar of 0.40 and 1.71 for predicting no change", "least_change_taken_as_resolved": "0.8 eV"}}, "failed": {"a barrier's change between two metals on one substrate": "an error of 0.44 eV, against a bar of 0.40 and 0.38 for predicting no change", "work of separation": "an error in a change of 1.04 J/m², against a bar of 0.45 and 0.54 for predicting no change"}}, "known_limit": "Against measurements of liquid metals on crystals with a gap, this method's works of separation did worse than predicting no change. They are those of ideal, clean faces, and can be many times the measured ones, above all on diamond, SiC and nitrides. Where our DFT code holds a lanthanide's 4f shell in the core, it uses pslibrary's PAW files with an added f projector. That projector was set by agreement with VASP, so a repeat in VASP isn't wholly independent.", "warnings": ["The 4f electrons of Tb are held in the core, as for a trivalent atom, by pslibrary's PAW files with an added f projector that was set by agreement with VASP.", "Nothing tests how far the two crystals would react in time, or whether this interface could be grown. Other faces, endings or oxygen contents can give very different values."], "caution": "Some of these results are doubtful; see the notes after them.", "substrate": {"formula": "BaCu2Se2", "space_group": "Pnma", "lattice_lengths_A": [9.511, 4.175, 10.752], "face": "(001)", "cells_in_the_ending": 1, "outer_planes_before_relaxing": "Cu, CuSe at 0.8 Å, CuSe at 1.6 Å, Cu at 2.4 Å", "on_the_relaxed_bare_face": "each element's outermost atom lies at a depth of 0.0 Å for Se, 0.3 Å for Cu and 3.2 Å for Ba", "hse06_gap_eV": 1.68, "r2scan_rvv10_gap_without_spin_orbit_coupling_eV": 1.0, "spin_orbit_coupling_included": true, "bare_ionisation_energy_eV": 5.45, "bare_electron_affinity_eV": 3.76}, "film": {"formula": "TbMg", "space_group": "Pm-3m", "lattice_lengths_A": [3.788, 3.788, 3.788], "face": "(110)", "cells_in_the_ending": 1, "outer_planes_before_relaxing": "TbMg, TbMg at 2.7 Å", "on_the_relaxed_bare_face": "each element's outermost atom lies at a depth of 0.0 Å for Mg and 0.3 Å for Tb", "note": "The lattice lengths are the unstrained crystal's, and the bare levels the strained film's.", "bare_work_function_eV": 3.75}, "fit": "6 cells of TbMg(110) on 3 of BaCu₂Se₂(001), with [1-10] along [1-10], in 119.1 Å² and 210 atoms; the film is strained by +1.0% and −3.2% in the plane and −0.2% along its normal", "values": {"electron_barrier_eV": 0.54, "hole_barrier_eV": 1.14, "work_of_separation_J_per_m2": 2.36, "shortest_distance_across_A": 2.49, "interface_dipole_eV": -0.55}, "standard_errors": {}, "definitions": {"electron_barrier_eV": "The substrate's conduction edge less the Fermi level.", "hole_barrier_eV": "The Fermi level less the substrate's valence edge.", "work_of_separation_J_per_m2": "The energy to part the interface into two relaxed slabs, with the film still strained.", "shortest_distance_across_A": "The shortest distance between an atom of the substrate and one of the film.", "interface_dipole_eV": "How far joining raises the film's levels against the substrate's, from where a common vacuum level puts them."}, "search": ["the learned potential PET-MAD, with D3's dispersion, relaxed 30 placings of 3 pairs of endings, and has a work of separation of 2.58 J/m² for this one, against its own bare slabs", "BaCu₂Se₂ ends, before relaxing and in one cell of its face, in Cu, CuSe at 0.8 Å, CuSe at 1.6 Å, Cu at 2.4 Å", "TbMg ends, before relaxing and in one cell of its face, in TbMg, TbMg at 2.7 Å", "the potential has no spin, and was given Y in place of Tb"], "other_endings": ["with BaCu₂Se₂ ending in CuSe, Cu at 0.8 Å, BaSe at 1.4 Å, the search's own cells rank 0.73 J/m² behind in the same DFT, and that pair was taken no further"], "bonding": "shortest distance across 2.49 Å (Mg–Cu, the film's atom first); contacts within 1.17 times their covalent radii and 0.7 Å of both atoms' shortest: Mg–Cu 9.2 per nm² at 2.49–3.02 Å, Tb–Cu 12.6 per nm² at 2.71–3.52 Å, Mg–Se 1.7 per nm² at 2.74–2.78 Å, Tb–Se 10.1 per nm² at 2.82–3.51 Å", "structure": {"cell_A": [[4.175, 9.511, 0.0], [-12.526, 0.0, 0.0], [0.0, 0.0, 51.84]], "symbols": "Se Ba Ba Se Cu Cu Se Se Cu Cu Se Ba Ba Se Cu Cu Se Se Cu Cu Se Ba Ba Se Cu Cu Se Se Cu Cu Se Ba Ba Se Cu Cu Se Se Cu Cu Se Ba Ba Se Cu Cu Se Se Cu Cu Se Ba Ba Se Cu Cu Se Se Cu Cu Se Ba Ba Se Cu Cu Se Se Cu Cu Se Ba Ba Se Cu Cu Se Se Cu Cu Se Ba Ba Se Cu Cu Se Se Cu Cu Se Ba Ba Se Cu Cu Se Se Cu Cu Se Ba Ba Se Cu Cu Se Se Cu Cu Se Ba Ba Se Cu Cu Se Se Cu Cu Se Ba Ba Se Cu Cu Se Se Cu Cu Se Ba Ba Se Cu Cu Se Se Cu Cu Se Ba Ba Se Cu Cu Se Se Cu Cu Tb Mg Tb Mg Tb Mg Tb Mg Tb Mg Tb Mg Tb Mg Tb Mg Tb Mg Tb Mg Tb Mg Tb Mg Tb Mg Tb Mg Tb Mg Tb Mg Tb Mg Tb Mg Tb Mg Tb Mg Tb Mg Tb Mg Tb Mg Tb Mg Tb Mg Tb Mg Tb Mg Tb Mg Tb Mg Tb Mg", "substrate_atoms": 150, "positions_from_the_learned_potential_A": [[-5.22, 9.41, 6.78], [-7.31, 2.26, 7.0], [-7.31, 7.34, 8.27], [-5.22, 4.64, 8.36], [-5.22, 0.48, 9.11], [-7.31, 4.06, 9.77], [-7.31, 1.54, 9.93], [-5.22, 7.98, 10.67], [-5.22, 5.47, 10.71], [-7.3, 8.92, 11.51], [-7.31, 4.96, 12.09], [-5.22, 2.3, 12.17], [-5.22, 7.05, 13.74], [-7.31, 0.21, 13.82], [-7.31, 4.23, 14.45], [-5.22, 0.74, 15.18], [-5.22, 3.24, 15.22], [-7.31, 6.27, 16.06], [-7.31, 8.77, 16.11], [-5.22, 5.28, 16.84], [-5.22, 9.3, 17.47], [-7.31, 2.46, 17.55], [-7.31, 7.21, 19.11], [-5.22, 4.55, 19.2], [-5.22, 0.52, 19.82], [-7.31, 4.02, 20.55], [-7.31, 1.51, 20.6], [-5.22, 8.0, 21.44], [-5.22, 5.49, 21.49], [-7.31, 8.99, 22.22], [-7.31, 4.96, 22.84], [-5.22, 2.3, 22.93], [-5.22, 7.05, 24.49], [-7.31, 0.21, 24.57], [-7.31, 4.23, 25.2], [-5.22, 0.74, 25.93], [-5.22, 3.24, 25.98], [-7.31, 6.27, 26.82], [-7.31, 8.77, 26.86], [-5.22, 5.28, 27.59], [-5.22, 9.34, 28.29], [-7.28, 2.43, 28.32], [-7.33, 7.25, 29.88], [-5.25, 4.59, 30.0], [-5.15, 0.48, 30.58], [-7.37, 4.33, 31.48], [-7.24, 1.26, 31.56], [-5.15, 8.01, 32.26], [-5.38, 5.53, 32.4], [3.72, 9.43, 32.48], [-1.05, 9.41, 6.78], [-3.13, 2.26, 7.0], [-3.13, 7.34, 8.27], [-1.04, 4.64, 8.36], [-1.04, 0.48, 9.11], [-3.13, 4.06, 9.77], [-3.13, 1.54, 9.93], [-1.04, 7.98, 10.67], [-1.04, 5.47, 10.71], [-3.13, 8.92, 11.51], [-3.13, 4.96, 12.09], [-1.04, 2.3, 12.17], [-1.04, 7.05, 13.74], [-3.13, 0.21, 13.82], [-3.13, 4.23, 14.45], [-1.04, 0.74, 15.18], [-1.04, 3.24, 15.22], [-3.13, 6.27, 16.06], [-3.13, 8.77, 16.11], [-1.04, 5.28, 16.84], [-1.04, 9.3, 17.47], [-3.13, 2.46, 17.55], [-3.13, 7.21, 19.11], [-1.04, 4.55, 19.2], [-1.04, 0.52, 19.82], [-3.13, 4.02, 20.55], [-3.13, 1.51, 20.6], [-1.04, 8.0, 21.44], [-1.04, 5.49, 21.49], [-3.13, 8.99, 22.22], [-3.13, 4.96, 22.84], [-1.04, 2.3, 22.93], [-1.04, 7.05, 24.49], [-3.13, 0.21, 24.57], [-3.13, 4.23, 25.2], [-1.04, 0.74, 25.93], [-1.04, 3.24, 25.98], [-3.13, 6.27, 26.82], [-3.13, 8.77, 26.86], [-1.04, 5.28, 27.59], [-1.02, 9.3, 28.25], [-3.16, 2.54, 28.23], [-3.12, 7.2, 29.85], [-1.13, 4.53, 29.94], [-1.18, 0.82, 30.32], [-3.23, 4.25, 31.59], [-3.18, 1.65, 31.35], [-0.84, 7.85, 32.11], [-1.17, 5.3, 32.35], [-8.82, 2.8, 32.76], [3.13, 9.41, 6.78], [-11.48, 2.26, 7.0], [1.04, 7.34, 8.27], [-9.39, 4.64, 8.36], [-9.39, 0.48, 9.11], [1.04, 4.06, 9.77], [-11.48, 1.54, 9.93], [3.13, 7.98, 10.67], [-9.39, 5.47, 10.71], [1.05, 8.92, 11.51], [1.04, 4.96, 12.09], [-9.39, 2.3, 12.17], [-9.39, 7.05, 13.74], [-11.48, 0.21, 13.82], [1.04, 4.23, 14.45], [-9.39, 0.74, 15.18], [-9.39, 3.24, 15.22], [1.04, 6.27, 16.06], [1.04, 8.77, 16.11], [-9.39, 5.28, 16.84], [3.13, 9.3, 17.47], [1.04, 2.46, 17.55], [1.04, 7.21, 19.11], [-9.39, 4.55, 19.2], [-9.39, 0.52, 19.82], [1.04, 4.02, 20.55], [-11.48, 1.51, 20.6], [3.13, 8.0, 21.44], [-9.39, 5.49, 21.49], [1.04, 8.99, 22.22], [1.04, 4.96, 22.84], [-9.39, 2.3, 22.93], [-9.39, 7.05, 24.49], [-11.48, 0.21, 24.57], [1.04, 4.23, 25.2], [-9.39, 0.74, 25.93], [-9.39, 3.24, 25.98], [1.04, 6.27, 26.82], [1.04, 8.77, 26.86], [-9.39, 5.28, 27.59], [3.1, 9.31, 28.22], [1.05, 2.53, 28.28], [1.08, 7.04, 29.78], [-9.28, 4.44, 29.82], [-9.38, 0.55, 30.66], [0.51, 3.7, 31.97], [-11.55, 1.4, 31.35], [3.0, 7.17, 32.41], [-9.92, 4.82, 32.09], [1.29, 9.26, 32.89], [-2.9, 8.4, 44.94], [-7.77, 2.06, 45.06], [-6.03, 1.28, 42.41], [-4.63, 9.2, 42.34], [-2.89, 8.41, 39.71], [-7.76, 2.07, 39.71], [-6.02, 1.26, 37.17], [-4.59, 9.22, 36.79], [-2.84, 8.69, 33.88], [-7.8, 2.11, 34.91], [-4.98, 3.65, 44.94], [-5.68, 6.82, 45.06], [-3.94, 6.03, 42.41], [-6.72, 4.45, 42.34], [-4.98, 3.66, 39.71], [-5.67, 6.83, 39.71], [-3.88, 6.06, 37.18], [-6.63, 4.39, 36.88], [-5.35, 2.85, 33.01], [-5.46, 6.82, 34.67], [-10.55, 0.48, 44.94], [1.28, 3.65, 45.06], [-9.51, 2.86, 42.41], [0.24, 1.28, 42.34], [-10.54, 0.49, 39.71], [1.29, 3.66, 39.71], [-9.57, 2.89, 37.17], [0.18, 1.3, 36.73], [-10.55, 0.46, 33.98], [-10.92, 3.64, 34.39], [-8.46, 5.23, 44.94], [3.37, 8.41, 45.06], [-7.42, 7.62, 42.41], [2.33, 6.03, 42.34], [-8.46, 5.24, 39.71], [3.37, 8.41, 39.71], [-7.37, 7.63, 37.13], [2.36, 6.04, 36.86], [-8.15, 5.34, 34.2], [3.27, 8.57, 34.77], [-1.5, 2.06, 44.94], [-2.2, 5.24, 45.06], [-0.46, 4.45, 42.41], [-3.24, 2.86, 42.34], [-1.5, 2.07, 39.71], [-2.19, 5.24, 39.71], [-0.51, 4.46, 36.94], [-3.31, 2.88, 36.63], [-1.5, 2.34, 33.67], [-2.94, 5.16, 34.26], [0.58, 6.82, 44.94], [-4.29, 0.48, 45.06], [1.63, 9.2, 42.41], [-1.15, 7.62, 42.34], [0.59, 6.83, 39.71], [-4.28, 0.49, 39.71], [1.62, 9.18, 37.25], [-1.16, 7.67, 36.81], [0.68, 6.62, 34.12], [-4.2, 0.49, 34.88]], "relaxed_positions_A": [[-5.22, 9.41, 6.78], [-7.31, 2.26, 7.0], [-7.31, 7.34, 8.27], [-5.22, 4.64, 8.36], [-5.22, 0.48, 9.11], [-7.31, 4.06, 9.77], [-7.31, 1.54, 9.93], [-5.22, 7.98, 10.67], [-5.22, 5.47, 10.71], [-7.3, 8.92, 11.51], [-7.31, 4.96, 12.09], [-5.22, 2.3, 12.17], [-5.22, 7.05, 13.74], [-7.31, 0.21, 13.82], [-7.31, 4.23, 14.45], [-5.22, 0.74, 15.18], [-5.22, 3.24, 15.22], [-7.31, 6.27, 16.06], [-7.31, 8.77, 16.11], [-5.22, 5.28, 16.84], [-5.22, 9.3, 17.47], [-7.31, 2.46, 17.55], [-7.31, 7.21, 19.11], [-5.22, 4.55, 19.2], [-5.22, 0.52, 19.82], [-7.31, 4.02, 20.55], [-7.31, 1.51, 20.6], [-5.22, 8.0, 21.44], [-5.22, 5.49, 21.49], [-7.31, 8.99, 22.22], [-7.31, 4.96, 22.84], [-5.22, 2.3, 22.93], [-5.22, 7.05, 24.49], [-7.31, 0.21, 24.57], [-7.31, 4.23, 25.2], [-5.22, 0.74, 25.93], [-5.22, 3.24, 25.98], [-7.31, 6.27, 26.82], [-7.31, 8.77, 26.86], [-5.22, 5.28, 27.59], [-5.23, 9.36, 28.29], [-7.27, 2.44, 28.38], [-7.33, 7.23, 29.92], [-5.22, 4.57, 29.97], [-5.11, 0.47, 30.6], [-7.37, 4.35, 31.55], [-7.2, 1.24, 31.59], [-5.16, 8.02, 32.26], [-5.35, 5.54, 32.44], [3.82, 9.45, 32.52], [-1.05, 9.41, 6.78], [-3.13, 2.26, 7.0], [-3.13, 7.34, 8.27], [-1.04, 4.64, 8.36], [-1.04, 0.48, 9.11], [-3.13, 4.06, 9.77], [-3.13, 1.54, 9.93], [-1.04, 7.98, 10.67], [-1.04, 5.47, 10.71], [-3.13, 8.92, 11.51], [-3.13, 4.96, 12.09], [-1.04, 2.3, 12.17], [-1.04, 7.05, 13.74], [-3.13, 0.21, 13.82], [-3.13, 4.23, 14.45], [-1.04, 0.74, 15.18], [-1.04, 3.24, 15.22], [-3.13, 6.27, 16.06], [-3.13, 8.77, 16.11], [-1.04, 5.28, 16.84], [-1.04, 9.3, 17.47], [-3.13, 2.46, 17.55], [-3.13, 7.21, 19.11], [-1.04, 4.55, 19.2], [-1.04, 0.52, 19.82], [-3.13, 4.02, 20.55], [-3.13, 1.51, 20.6], [-1.04, 8.0, 21.44], [-1.04, 5.49, 21.49], [-3.13, 8.99, 22.22], [-3.13, 4.96, 22.84], [-1.04, 2.3, 22.93], [-1.04, 7.05, 24.49], [-3.13, 0.21, 24.57], [-3.13, 4.23, 25.2], [-1.04, 0.74, 25.93], [-1.04, 3.24, 25.98], [-3.13, 6.27, 26.82], [-3.13, 8.77, 26.86], [-1.04, 5.28, 27.59], [-1.02, 9.29, 28.24], [-3.16, 2.54, 28.27], [-3.13, 7.2, 29.88], [-1.14, 4.54, 29.91], [-1.13, 0.78, 30.37], [-3.2, 4.22, 31.61], [-3.15, 1.62, 31.38], [-0.86, 7.87, 32.17], [-1.21, 5.37, 32.35], [-8.83, 2.77, 32.71], [3.13, 9.41, 6.78], [-11.48, 2.26, 7.0], [1.04, 7.34, 8.27], [-9.39, 4.64, 8.36], [-9.39, 0.48, 9.11], [1.04, 4.06, 9.77], [-11.48, 1.54, 9.93], [3.13, 7.98, 10.67], [-9.39, 5.47, 10.71], [1.05, 8.92, 11.51], [1.04, 4.96, 12.09], [-9.39, 2.3, 12.17], [-9.39, 7.05, 13.74], [-11.48, 0.21, 13.82], [1.04, 4.23, 14.45], [-9.39, 0.74, 15.18], [-9.39, 3.24, 15.22], [1.04, 6.27, 16.06], [1.04, 8.77, 16.11], [-9.39, 5.28, 16.84], [3.13, 9.3, 17.47], [1.04, 2.46, 17.55], [1.04, 7.21, 19.11], [-9.39, 4.55, 19.2], [-9.39, 0.52, 19.82], [1.04, 4.02, 20.55], [-11.48, 1.51, 20.6], [3.13, 8.0, 21.44], [-9.39, 5.49, 21.49], [1.04, 8.99, 22.22], [1.04, 4.96, 22.84], [-9.39, 2.3, 22.93], [-9.39, 7.05, 24.49], [-11.48, 0.21, 24.57], [1.04, 4.23, 25.2], [-9.39, 0.74, 25.93], [-9.39, 3.24, 25.98], [1.04, 6.27, 26.82], [1.04, 8.77, 26.86], [-9.39, 5.28, 27.59], [3.11, 9.3, 28.22], [1.06, 2.54, 28.33], [1.06, 7.01, 29.82], [-9.28, 4.47, 29.8], [-9.39, 0.6, 30.75], [0.47, 3.79, 32.02], [-11.53, 1.53, 31.41], [3.0, 7.2, 32.39], [-9.91, 4.81, 32.09], [1.38, 9.21, 32.86], [-2.92, 8.35, 44.96], [-7.79, 2.01, 45.08], [-6.05, 1.22, 42.43], [-4.66, 9.15, 42.36], [-2.91, 8.36, 39.72], [-7.79, 2.02, 39.72], [-6.05, 1.19, 37.15], [-4.62, 9.16, 36.85], [-2.89, 8.54, 34.01], [-7.8, 2.06, 34.86], [-5.01, 3.6, 44.96], [-5.7, 6.77, 45.08], [-3.96, 5.98, 42.43], [-6.74, 4.4, 42.36], [-5.0, 3.61, 39.72], [-5.7, 6.78, 39.72], [-3.88, 6.02, 37.18], [-6.67, 4.36, 36.9], [-5.33, 2.9, 33.04], [-5.52, 6.75, 34.71], [-10.58, 0.43, 44.96], [1.26, 3.6, 45.08], [-9.53, 2.81, 42.43], [0.22, 1.23, 42.36], [-10.57, 0.44, 39.72], [1.26, 3.61, 39.72], [-9.61, 2.84, 37.15], [0.15, 1.25, 36.77], [-10.55, 0.36, 34.07], [-10.88, 3.57, 34.34], [-8.49, 5.18, 44.96], [3.34, 8.35, 45.08], [-7.44, 7.57, 42.43], [2.3, 5.98, 42.36], [-8.48, 5.19, 39.72], [3.35, 8.36, 39.72], [-7.4, 7.58, 37.17], [2.34, 6.0, 36.9], [-8.2, 5.32, 34.23], [3.25, 8.54, 34.77], [-1.53, 2.01, 44.96], [-2.22, 5.18, 45.08], [-0.48, 4.39, 42.43], [-3.26, 2.81, 42.36], [-1.52, 2.02, 39.72], [-2.22, 5.19, 39.72], [-0.5, 4.4, 36.95], [-3.32, 2.82, 36.6], [-1.5, 2.31, 33.75], [-2.97, 5.11, 34.24], [0.56, 6.77, 44.96], [-4.31, 0.43, 45.08], [1.6, 9.15, 42.43], [-1.18, 7.57, 42.36], [0.56, 6.78, 39.72], [-4.31, 0.44, 39.72], [1.57, 9.13, 37.27], [-1.16, 7.62, 36.84], [0.69, 6.57, 34.14], [-4.22, 0.41, 34.82]], "largest_force_eV_per_A": 0.028}, "notes_on_the_results": {"warnings": ["Alone, the slab of BaCu₂Se₂ has states deep in its gap, as a face that isn't fully reconstructed does. Its bare levels, the dipole and the work may therefore be far from a real surface's, and so may the line-up where the crystals hardly bond.", "The joined cell has rearranged, moving an atom of Cu in BaCu₂Se₂ by 3.6 Å and an atom of Tb in TbMg by 1.5 Å, and another search could end elsewhere.", "The crystals have begun to react or mix, and the values include that. These atoms have lost at least half of their shortest bonds to their own crystal, and are bonded to the other: 1 Se of BaCu₂Se₂ (from Cu to Mg) and 1 Cu of BaCu₂Se₂ (from Se to Mg).", "Alone, the slab of BaCu₂Se₂ has rearranged, moving an atom of Cu by 3.3 Å. Its bare levels are that slab's, and the work is measured against it.", "The method joins the film to the table's slab again only where under 0.5 J/m² of work is left, so this joined cell is the search's own, and may not be the lowest. A lower one would have a higher work, and could have another line-up and dipole.", "The comparison with measurements had each search's own bare slabs and joined cell, so it doesn't test a work that is found this way."]}, "run_times": ["structure search with the learned potential PET-MAD and D3 (210 atoms): 583 s on 16 vCPUs (AMD EPYC).", "r²SCAN+rVV10 potentials and edges of a bulk crystal in our DFT code (20 atoms): 10 s on 16 vCPUs (AMD EPYC).", "HSE06 band edges of a bulk crystal in our DFT code (20 atoms): 23 s on 60 vCPUs (AMD EPYC).", "r²SCAN+rVV10 relaxation of a slab in our DFT code, 5 runs (60 to 210 atoms): 58 to 2,075 s each on 16 vCPUs (Intel Xeon).", "r²SCAN+rVV10 single point of a slab in our DFT code, 4 runs (150 to 210 atoms): 214 to 1,023 s each on 60 vCPUs (AMD EPYC, Intel Xeon).", "r²SCAN+rVV10 single point of a slab in our DFT code (60 atoms): 33 s on 16 vCPUs (AMD EPYC).", "r²SCAN+rVV10 single point of the table's slab in our DFT code (150 atoms): 232 s on 60 vCPUs (Intel Xeon).", "HSE06 band edges of BaCu₂Se₂, at listed points and over the zone, in our DFT code (20 atoms): 33 s on 16 vCPUs (AMD EPYC)."]}